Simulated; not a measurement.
{"title": "F dissolved in TiSi₂, between its sites and at its vacancies", "series": ["F in silicides, at vacancies", "F in silicides, between the sites", "Light impurities in TiSi₂, at Si vacancies", "Light impurities in TiSi₂, at Ti vacancies", "Light impurities in TiSi₂, between the sites"], "method": "Plane-wave PAW DFT in VASP 6.6.1, in a neutral periodic cell of the ideal crystal, of fixed size, with no spin–orbit coupling. The supercells have no spin, though PBEsol tested the guest's main structures for a moment. The learned potentials PET-OMat-S 1.0 and PET-MAD-S 1.6 proposed structures and shaped the optimiser's steps, and give none of the values. r²SCAN relaxed them with quicker settings: a coarse 2×2×2 k-mesh, a smearing of 0.2 eV, a cutoff of 400 eV, and softer PAW datasets, some with fewer semicore shells. Those also gave the guest's force constants, by central differences with the host held still. Its final energies are single points at 500 eV, with the recommended or harder datasets, on a 5×5×5 mesh in the coarse mesh's density (Harris's energy), extrapolated from a smearing of 0.1 eV to none. For those each structure was given any symmetry that it had within 0.1 Å, and stretched to those datasets' lattice, which was relaxed at 800 eV. r²SCAN+rVV10, PBEsol and RPBE gave single points at those structures on the coarse mesh, stretched to each one's own lattice (for r²SCAN+rVV10 only to first order, by the pressure), and take r²SCAN's correction for the mesh and its force constants. Each relaxed its own gases and elements.", "search": "Each potential relaxed the guest from starts all over the crystal and within 2.8 Å of each vacancy, and shook the lowest forms. Forms with a neighbour of another element in the vacancy, and the guest at that neighbour's site, were also sought. r²SCAN screened the unlike low ones by single points, and relaxed the likeliest. A lower form can be missed, and the guest meets no other defect or guest. Twenty random cases were searched again, harder and from another seed but with the same potentials. They gave no lower interstitial, and one trap that was 0.04 eV lower. ", "definitions": "A solution energy is that of putting one guest atom in the crystal, in the lowest form found, and is positive where that costs energy. It's static unless it has the zero-point energies, of the guest and the gas alone. At a vacancy the guest may take the empty site or lie beside it, and the removed atom joins its own pure element (diamond-cubic Si; hexagonal close-packed Ti), so those energies are lower in a crystal that is poor in that element, and the sites are not for one equilibrium. A binding energy is that gained when an interstitial guest meets a vacancy that is already there. A solubility is the guests per host atom in equilibrium with 1 bar of each named gas, for an ideal gas and guests that don't meet. Above about −2 it only says how far the guest's activity must fall for the solution to be dilute, and any compound that the guest forms with the host would cap it. Values at a temperature count the guest's own harmonic vibrations and its equivalent places, but not the host's vibrations, expansion, melting or changes of phase, which can be worth a decade or two. A relaxation volume is the defect's swelling of the crystal at a fixed shape: the rise in the cell's pressure times its volume, over the bulk modulus for an even scaling of the perfect crystal. A free crystal's can differ much where the crystal is anisotropic or its atoms shift under pressure, and a small one even in sign. The strain energy is roughly what the even swelling would release, and hasn't been taken off.", "known_errors": "We found no sound measurement for this sort of guest and host, so these values are unchecked. In tests, a still finer mesh moved solution and binding energies by up to 0.07 eV (6%) in eight cases, harder datasets at 600 eV by up to 0.04 eV (1%) in six, and a self-consistent density moved five solution energies by up to 0.03 eV (1%). Seventeen metals' vacancies were within 3% of a second program's. The fine mesh's own correction can be 0.6 eV (20 to 60%), so the other methods, which borrow it, aren't wholly independent. The cell's size wasn't tested. Relaxation volumes come from the coarse mesh, and were up to 12% off for five interstitials, and probably about 20% for copper's vacancy, though one doubtful test gave 50%.", "host": {"name": "TiSi₂", "structure": "the C54 phase", "space_group": "Fddd (70)", "r²SCAN lattice constants, Å": [4.783, 8.236, 8.526], "r²SCAN bulk modulus, under a uniform stretch with no relaxation, GPa": 151, "supercell": "96 sites, about 12 Å or more from their images", "formation energy, eV per atom": {"r²SCAN": -0.52, "r²SCAN+rVV10": -0.55, "PBEsol": -0.67, "RPBE": -0.52}, "r²SCAN mean Bader charges, e": {"Ti": 1.23, "Si": -0.62}}, "forms": {"as an interstitial": {"solution energy, eV": {"from F₂ gas": {"static": {"r²SCAN": -0.17, "r²SCAN+rVV10": -0.22, "PBEsol": 0.1, "RPBE": 0.35}, "with zero-point energies": {"r²SCAN": -0.15, "r²SCAN+rVV10": -0.2, "PBEsol": 0.12, "RPBE": 0.37}}, "from HF, leaving H₂": {"static": {"r²SCAN": 2.66, "r²SCAN+rVV10": 2.6, "PBEsol": 2.9, "RPBE": 3.05}, "with zero-point energies": {"r²SCAN": 2.59, "r²SCAN+rVV10": 2.54, "PBEsol": 2.84, "RPBE": 2.99}}}, "agreement": "r²SCAN, r²SCAN+rVV10, PBEsol and RPBE put the static solution energy from F₂ gas from -0.22 to 0.35 eV, a spread of 335% of r²SCAN's value, and differ on its sign.", "log₁₀ of the solubility in this form": {"under F₂": {"100 °C": {"r²SCAN": -2.0, "r²SCAN+rVV10": -1.4, "PBEsol": -5.8, "RPBE": -9.2}, "400 °C": {"r²SCAN": -2.9, "r²SCAN+rVV10": -2.5, "PBEsol": -5.0, "RPBE": -6.9}, "800 °C": {"r²SCAN": -3.2, "r²SCAN+rVV10": -3.0, "PBEsol": -4.5, "RPBE": -5.7}}, "under HF and H₂": {"100 °C": {"r²SCAN": -39.4, "r²SCAN+rVV10": -38.7, "PBEsol": -42.9, "RPBE": -44.9}, "400 °C": {"r²SCAN": -23.8, "r²SCAN+rVV10": -23.4, "PBEsol": -25.7, "RPBE": -26.8}, "800 °C": {"r²SCAN": -16.4, "r²SCAN+rVV10": -16.2, "PBEsol": -17.6, "RPBE": -18.3}}}, "r²SCAN's lowest form": {"note": "This is the lowest form only without vibrations. With zero-point energies one whose nearest atoms are 2 Si and 1 Ti lies 0.02 eV under it, and the values with vibrations count that one.", "form": "The guest lies 1.0 Å from the nearest site, which is one of Si. Site with no atom of its own within 0.7 Å: Si (1.0 Å from the guest). An atom of Si (1.7 Å from the guest) lies off the sites, or shares one.", "guest's nearest atoms' distances, Å": {"Si": [1.73], "Ti": [1.97, 2.15]}, "guest's Bader charge, e": -0.94, "guest's Bader volume, Å³": 8.8, "quanta of the guest's vibrations, meV": [31, 37, 70], "relaxation volume, Å³": 13.8, "strain energy of the fixed cell, eV": 0.07, "atoms around the guest (x y z from it, Å)": "Si -1.53 -0.81 0.05; Ti 1.61 1.07 0.38; Ti 0.36 -1.12 -1.79; Si 1.62 -2.06 0.36; Si 0.37 1.87 -1.85; Si -0.92 2.48 0.38; Si 0.42 0.27 2.64; Si -2.18 0.36 -1.90; Si 2.74 0.24 -1.78; Ti -0.86 -3.23 0.35; Si 0.30 -2.35 2.46; Ti -2.09 -1.12 2.48; Ti -3.28 0.97 0.35"}, "other low forms": [{"static energy over that form, eV": {"r²SCAN": 0.0, "r²SCAN+rVV10": -0.01, "PBEsol": -0.04, "RPBE": -0.03}, "in r²SCAN": {"form": "The guest lies 1.14 Å from the nearest site, which is one of Si. Site with no atom of its own within 0.7 Å: Si (1.4 Å from the guest). An atom of Si (2.1 Å from the guest) lies off the sites, or shares one.", "guest's nearest atoms' distances, Å": {"Si": [1.77, 2.15], "Ti": [2.26]}, "guest's Bader charge, e": -0.98, "guest's Bader volume, Å³": 9.2, "quanta of the guest's vibrations, meV": [25, 36, 44], "relaxation volume, Å³": 12.0, "strain energy of the fixed cell, eV": 0.05, "atoms around the guest (x y z from it, Å)": "Si -0.96 -0.68 -1.32; Si 1.22 0.66 1.64; Ti 1.83 0.97 -0.90; Ti -1.71 -1.02 1.16; Si -0.57 2.49 -0.95; Si -1.76 1.76 1.19; Si 1.88 -1.81 -0.96; Si 0.69 -2.50 1.18; Ti -2.95 1.02 -0.98; Ti -0.53 -3.17 -0.96; Ti 0.67 -1.09 -3.13; Ti 0.66 3.11 1.19; Ti 3.07 -1.07 1.20"}}]}, "at the Si vacancy": {"lone vacancy's formation energy, eV": {"r²SCAN": 2.46, "r²SCAN+rVV10": 2.6, "PBEsol": 2.92, "RPBE": 2.37}, "solution energy, with the making of the vacancy, eV": {"from F₂ gas": {"static": {"r²SCAN": -0.73, "r²SCAN+rVV10": -0.71, "PBEsol": -0.1, "RPBE": -0.21}, "with zero-point energies": {"r²SCAN": -0.72, "r²SCAN+rVV10": -0.7, "PBEsol": -0.09, "RPBE": -0.19}}, "from HF, leaving H₂": {"static": {"r²SCAN": 2.09, "r²SCAN+rVV10": 2.11, "PBEsol": 2.7, "RPBE": 2.49}, "with zero-point energies": {"r²SCAN": 2.02, "r²SCAN+rVV10": 2.04, "PBEsol": 2.63, "RPBE": 2.42}}}, "binding energy, eV": {"static": {"r²SCAN": 3.02, "r²SCAN+rVV10": 3.09, "PBEsol": 3.13, "RPBE": 2.93}, "with zero-point energies": {"r²SCAN": 3.03, "r²SCAN+rVV10": 3.09, "PBEsol": 3.13, "RPBE": 2.94}}, "agreement": "r²SCAN, r²SCAN+rVV10, PBEsol and RPBE put the static binding energy from 2.93 to 3.13 eV, a spread of 7% of r²SCAN's value.", "log₁₀ of the vacancies per host atom that would trap half of the guests": {"100 °C": {"r²SCAN": -41.2, "r²SCAN+rVV10": -42.1, "PBEsol": -42.8, "RPBE": -40.1}, "400 °C": {"r²SCAN": -23.0, "r²SCAN+rVV10": -23.5, "PBEsol": -23.9, "RPBE": -22.4}, "800 °C": {"r²SCAN": -14.6, "r²SCAN+rVV10": -14.9, "PBEsol": -15.1, "RPBE": -14.2}}, "in r²SCAN": {"form": "The guest is on a site of Si, 0.5 Å from its centre.", "guest's nearest atoms' distances, Å": {"Ti": [2.06, 2.27], "Si": [2.66]}, "guest's Bader charge, e": -0.8, "guest's Bader volume, Å³": 10.6, "quanta of the guest's vibrations, meV": [22, 30, 38], "relaxation volume, Å³": 1.2, "strain energy of the fixed cell, eV": 0.0, "atoms around the guest (x y z from it, Å)": "Ti -0.76 -0.69 -1.79; Ti -1.88 1.24 0.29; Si -2.12 -1.60 0.28; Si 1.77 0.67 -2.00; Ti 0.40 -2.73 0.28; Si 0.43 2.74 0.29; Si -0.87 0.65 2.58; Si -0.80 2.13 -1.88; Ti 1.59 -0.70 2.41; Ti 2.83 1.34 0.28; Si 2.79 -1.43 0.29; Si 1.62 -2.06 -1.85; Si -0.77 -2.02 2.42"}}, "at the Ti vacancy": {"lone vacancy's formation energy, eV": {"r²SCAN": 4.17, "r²SCAN+rVV10": 4.26, "PBEsol": 4.15, "RPBE": 3.83}, "solution energy, with the making of the vacancy, eV": {"from F₂ gas": {"static": {"r²SCAN": 2.19, "r²SCAN+rVV10": 2.21, "PBEsol": 2.35, "RPBE": 2.36}, "with zero-point energies": {"r²SCAN": 2.22, "r²SCAN+rVV10": 2.23, "PBEsol": 2.37, "RPBE": 2.39}}, "from HF, leaving H₂": {"static": {"r²SCAN": 5.02, "r²SCAN+rVV10": 5.03, "PBEsol": 5.15, "RPBE": 5.06}, "with zero-point energies": {"r²SCAN": 4.96, "r²SCAN+rVV10": 4.97, "PBEsol": 5.09, "RPBE": 5.0}}}, "binding energy, eV": {"static": {"r²SCAN": 1.81, "r²SCAN+rVV10": 1.83, "PBEsol": 1.91, "RPBE": 1.82}, "with zero-point energies": {"r²SCAN": 1.81, "r²SCAN+rVV10": 1.83, "PBEsol": 1.9, "RPBE": 1.82}}, "agreement": "r²SCAN, r²SCAN+rVV10, PBEsol and RPBE put the static binding energy from 1.81 to 1.91 eV, a spread of 6% of r²SCAN's value.", "log₁₀ of the vacancies per host atom that would trap half of the guests": {"100 °C": {"r²SCAN": -24.9, "r²SCAN+rVV10": -25.3, "PBEsol": -26.4, "RPBE": -25.2}, "400 °C": {"r²SCAN": -14.0, "r²SCAN+rVV10": -14.2, "PBEsol": -14.8, "RPBE": -14.2}, "800 °C": {"r²SCAN": -9.0, "r²SCAN+rVV10": -9.1, "PBEsol": -9.5, "RPBE": -9.1}}, "in r²SCAN": {"form": "The guest lies 1.38 Å from the nearest site, which is one of Ti. Site with no atom of its own within 0.7 Å: Ti (1.4 Å from the guest).", "guest's nearest atoms' distances, Å": {"Si": [1.76], "Ti": [2.27]}, "guest's Bader charge, e": -0.92, "guest's Bader volume, Å³": 10.4, "quanta of the guest's vibrations, meV": [29, 29, 51], "relaxation volume, Å³": 4.8, "strain energy of the fixed cell, eV": 0.01, "atoms around the guest (x y z from it, Å)": "Si -1.52 -0.84 -0.26; Ti -0.03 -1.40 1.79; Si 0.03 1.58 1.90; Si 0.04 -0.03 -2.61; Si -1.36 2.23 -0.41; Si 1.22 -2.35 -0.36; Si 2.30 0.04 1.78; Si -2.48 -0.03 1.83"}}}, "run_times": ["a perfect crystal, relaxed in r²SCAN in VASP, 4 runs (2 to 6 atoms): 74 to 2,178 s each on 32 vCPUs (AMD EPYC, Intel Xeon).", "a perfect crystal, relaxed in PBEsol in VASP, 3 runs (2 to 6 atoms): 35 to 829 s each on 32 vCPUs (AMD EPYC).", "a perfect crystal, relaxed in RPBE in VASP, 3 runs (2 to 6 atoms): 33 to 1,400 s each on 32 vCPUs (AMD EPYC, Intel Xeon).", "a perfect crystal, relaxed in r²SCAN+rVV10 in VASP, 3 runs (2 to 6 atoms): 77 to 1,338 s each on 32 vCPUs (AMD EPYC).", "a reference gas, relaxed in r²SCAN in VASP, with its vibrations, 3 runs (2 atoms): 197 to 355 s each on 16 vCPUs (AMD EPYC, Intel Xeon).", "a reference gas, relaxed in PBEsol in VASP, with its vibrations, 3 runs (2 atoms): 142 to 195 s each on 16 vCPUs (AMD EPYC, Intel Xeon).", "a reference gas, relaxed in RPBE in VASP, with its vibrations, 3 runs (2 atoms): 90 to 153 s each on 16 vCPUs (AMD EPYC).", "a reference gas, relaxed in r²SCAN+rVV10 in VASP, with its vibrations, 3 runs (2 atoms): 550 to 829 s each on 16 vCPUs (AMD EPYC).", "single points in r²SCAN and r²SCAN+rVV10 in VASP, with Bader charges by critic2, and r²SCAN's levels on the fine mesh, 12 runs (95 to 97 atoms): 1,942 to 9,266 s each on 32 vCPUs (AMD EPYC, Intel Xeon).", "a PBEsol single point in VASP, on the coarse mesh, 12 runs (95 to 97 atoms): 319 to 635 s each on 16 vCPUs (AMD EPYC, Intel Xeon).", "a RPBE single point in VASP, on the coarse mesh, 12 runs (95 to 97 atoms): 398 to 893 s each on 16 vCPUs (AMD EPYC, Intel Xeon).", "a search for forms and paths with the learned potential PET-OMat-S 1.0, which only proposes structures (97 atoms): 522 s on 8 vCPUs (AMD EPYC).", "a search for forms and paths with the learned potential PET-MAD-S 1.6, which only proposes structures (97 atoms): 717 s on 8 vCPUs (AMD EPYC).", "the choice of the next runs, with any further paths from the learned potential PET-OMat-S 1.0, 5 runs: 3 to 145 s each on 4 vCPUs (AMD EPYC, Intel Xeon).", "a r²SCAN single point in VASP, to screen a proposed structure, 51 runs (95 to 97 atoms): 295 to 889 s each on 16 vCPUs (AMD EPYC, Intel Xeon).", "a r²SCAN relaxation in VASP, with the guest's force constants, 12 runs (96 to 97 atoms): 1,305 to 4,317 s each on 32 vCPUs (AMD EPYC, Intel Xeon).", "a r²SCAN search for a saddle in VASP, with the guest's force constants and a descent to its ends, 5 runs (97 atoms): 2,957 to 4,067 s each on 32 vCPUs (AMD EPYC, Intel Xeon).", "PBEsol single points in VASP, with and without spin, 4 runs (96 to 97 atoms): 1,011 to 1,343 s each on 16 vCPUs (AMD EPYC, Intel Xeon).", "a search for single sites' forms with the learned potential PET-MAD-S 1.6, which only proposes structures, 2 runs (95 atoms): 234 to 394 s each on 4 vCPUs (AMD EPYC).", "a search for single sites' forms with the learned potential PET-OMat-S 1.0, which only proposes structures, 2 runs (95 atoms): 161 to 222 s each on 4 vCPUs (AMD EPYC).", "a r²SCAN relaxation in VASP, 2 runs (95 atoms): 651 to 795 s each on 32 vCPUs (AMD EPYC).", "a search for the guest's forms at a vacancy with the learned potential PET-OMat-S 1.0, which only proposes structures, 4 runs (96 atoms): 85 to 246 s each on 8 vCPUs (AMD EPYC, Intel Xeon).", "a search for the guest's forms at a vacancy with the learned potential PET-MAD-S 1.6, which only proposes structures, 2 runs (96 atoms): 170 to 172 s each on 8 vCPUs (AMD EPYC)."]}